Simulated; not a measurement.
{"material": "I-42d CaGeN₂(110) on P2₁2₁2₁ GeF₂(100)", "family": "junctions of semiconductors and insulators", "design": {"substrate": "GeF2", "film": "CaGeN2", "fit": 1}, "method": "One abrupt interface between two stoichiometric slabs in vacuum, at 0 K, with the film strained to the substrate. Indices are on the axes of each space group's standard setting. Each crystal was relaxed beforehand in r²SCAN+rVV10 in VASP. The learned potential PET-MAD ranked its faces and endings, and with D3 chose the arrangement, and but for magnetic metals and some other magnets set the film's thinning and inner displacements and each slab's far face, which DFT holds as they are. r²SCAN+rVV10 in our DFT code (PAW, 480 eV, dipole correction) relaxed up to 6 Å on each side of the interface, and the same atoms of each slab alone, for up to three pairs of endings. The values are those of the pair with the highest work of separation less the cost of its two cuts, which is the potential's less what the bare slabs gain in DFT. Band edges are those of the unstrained bulk crystals in HSE06, plus any spin–orbit shift from r²SCAN in VASP, lined up by the atoms' potentials in each slab's middle, and followed to the interface along any field there.", "check_against_measurements": {"summary": "The valence offsets were compared with published measurements on 103 pairs, whatever face was measured, and the conduction offsets on 40, many of them derived from measured gaps. They were 0.91 and 0.93 eV off (root mean square). Half of the valence offsets were within 0.38 eV, but 19 missed by over 1 eV, and the worst by 3.9 eV. Sorted afterwards, those with a face that is said to be made neutral by a partly filled plane, or with a warning of a field, did no better than predicting no change, and those with a gap of over 6 eV were about 1.2 eV off. The work and the dipole are unchecked. About a fifth of the library was added after this comparison: most of its magnets, ordered alloys and semimetals, every crystal of over 24 atoms, and those with Pr, Nd or a noble gas.", "properties": {"valence offset": {"bar": "missed, with a mean error in a change of 0.92 eV, against a bar of 0.35 and 1.76 for predicting no change", "least_change_taken_as_resolved": "0.95 eV"}, "conduction offset": {"bar": "missed, with a mean error in a change of 0.70 eV, against a bar of 0.35 and 1.42 for predicting no change", "least_change_taken_as_resolved": "0.95 eV"}}}, "warnings": ["Nothing tests how far the two crystals would react in time, or whether this interface could be grown. Other faces, endings or oxygen contents can give very different values."], "caution": "Some of these results are doubtful; see the notes after them.", "substrate": {"formula": "GeF2", "space_group": "P2_12_12_1", "lattice_lengths_A": [4.41, 5.09, 7.952], "face": "(100)", "cells_in_the_ending": 1, "outer_planes_before_relaxing": "Ge, F₂ at 0.9 Å, F₂ at 1.4 Å, Ge₂ at 2.2 Å", "on_the_relaxed_bare_face": "each element's outermost atom lies at a depth of 0.0 Å for Ge and 0.6 Å for F", "hse06_gap_eV": 5.14, "r2scan_rvv10_gap_without_spin_orbit_coupling_eV": 4.42, "spin_orbit_coupling_included": true, "bare_ionisation_energy_eV": 6.98, "bare_electron_affinity_eV": 1.84}, "film": {"formula": "CaGeN2", "space_group": "I-42d", "lattice_lengths_A": [5.435, 5.435, 7.067], "face": "(110)", "cells_in_the_ending": 1, "outer_planes_before_relaxing": "N, CaGe at 0.3 Å, N at 0.6 Å, N at 1.9 Å", "on_the_relaxed_bare_face": "each element's outermost atom lies at a depth of 0.0 Å for N, 0.1 Å for Ca and 0.6 Å for Ge", "note": "The lattice lengths are the unstrained crystal's, and the bare levels the strained film's.", "hse06_gap_eV": 4.01, "r2scan_rvv10_gap_without_spin_orbit_coupling_eV": 3.28, "spin_orbit_coupling_included": true, "bare_ionisation_energy_eV": 5.06, "bare_electron_affinity_eV": 1.05}, "fit": "3 cells of CaGeN₂(110) on 2 of GeF₂(100), with [1-1-1] along [010], in 81.0 Å² and 228 atoms; the film is strained by +4.4% and −4.9% in the plane and +0.9% along its normal", "values": {"valence_offset_eV": 1.75, "conduction_offset_eV": 0.62, "work_of_separation_J_per_m2": 1.22, "shortest_distance_across_A": 1.8, "interface_dipole_eV": -0.16, "alignment": "staggered (type II), with the lower conduction edge in GeF₂ and the higher valence edge in CaGeN₂"}, "standard_errors": {}, "definitions": {"valence_offset_eV": "The film's valence edge less the substrate's.", "conduction_offset_eV": "The film's conduction edge less the substrate's.", "work_of_separation_J_per_m2": "The energy to part the interface into two relaxed slabs, with the film still strained.", "shortest_distance_across_A": "The shortest distance between an atom of the substrate and one of the film.", "interface_dipole_eV": "How far joining raises the film's levels against the substrate's, from where a common vacuum level puts them."}, "search": ["the learned potential PET-MAD, with D3's dispersion, relaxed 32 placings, and has a work of separation of 1.25 J/m² for this one", "GeF₂ ends, before relaxing and in one cell of its face, in Ge, F₂ at 0.9 Å, F₂ at 1.4 Å, Ge₂ at 2.2 Å", "CaGeN₂ ends, before relaxing and in one cell of its face, in N, CaGe at 0.3 Å, N at 0.6 Å, N at 1.9 Å"], "other_endings": [], "bonding": "shortest distance across 1.80 Å (N–Ge, the film's atom first); contacts within 1.17 times their covalent radii and 0.7 Å of both atoms' shortest: N–Ge 2.5 per nm² at 1.80 Å, Ca–F 6.2 per nm² at 2.25–2.52 Å, Ge–Ge 1.2 per nm² at 2.45 Å", "structure": {"cell_A": [[5.09, 0.0, 0.0], [0.0, 15.904, 0.0], [0.0, 0.0, 53.76]], "symbols": "Ge F F F F Ge Ge F F F F Ge Ge F F F F Ge Ge F F F F Ge Ge F F F F Ge Ge F F F F Ge Ge F F F F Ge Ge F F F F Ge Ge F F F F Ge Ge F F F F Ge Ge F F F F Ge Ge F F F F Ge Ge F F F F Ge Ge F F F F Ge Ge F F F F Ge Ge F F F F Ge Ge F F F F Ge Ge F F F F Ge N Ca Ge N N Ca Ge N N Ca Ge N N Ca Ge N N Ca Ge N N Ca Ge N N Ca Ge N N Ca Ge N N Ca Ge N N Ca Ge N N Ca Ge N N Ca Ge N N Ca Ge N N Ca Ge N N Ca Ge N N Ca Ge N N Ca Ge N N Ca Ge N N Ca Ge N N Ca Ge N N Ca Ge N N Ca Ge N N Ca Ge N N Ca Ge N N Ca Ge N N Ca Ge N N Ca Ge N N Ca Ge N N Ca Ge N N Ca Ge N", "substrate_atoms": 108, "positions_from_the_learned_potential_A": [[2.65, 5.12, 6.94], [1.27, 6.23, 7.57], [4.54, 0.21, 7.96], [2.06, 3.74, 7.95], [3.81, 5.65, 8.39], [0.03, 2.85, 9.15], [0.02, 6.98, 9.13], [1.28, 1.58, 9.83], [3.04, 7.57, 10.28], [0.54, 4.05, 10.43], [3.83, 2.12, 10.6], [2.56, 4.95, 11.58], [2.55, 0.97, 11.41], [1.35, 6.19, 12.29], [4.64, 0.23, 12.55], [2.07, 3.72, 12.88], [3.9, 5.69, 13.02], [0.04, 2.98, 13.78], [5.05, 6.95, 13.83], [1.2, 1.71, 14.6], [3.02, 7.7, 14.73], [0.47, 4.23, 15.09], [3.74, 2.27, 15.22], [2.51, 4.98, 15.99], [2.58, 1.0, 16.04], [1.35, 6.24, 16.8], [4.62, 0.25, 16.94], [2.07, 3.72, 17.29], [3.9, 5.69, 17.43], [0.04, 2.98, 18.19], [5.05, 6.95, 18.24], [1.2, 1.71, 19.01], [3.02, 7.7, 19.14], [0.47, 4.23, 19.5], [3.74, 2.27, 19.63], [2.51, 4.98, 20.4], [2.58, 1.0, 20.45], [1.35, 6.24, 21.21], [4.59, 0.17, 21.44], [2.13, 3.78, 21.71], [3.92, 5.8, 21.94], [5.01, 2.93, 22.72], [0.1, 6.91, 22.71], [0.99, 1.53, 23.4], [3.13, 7.7, 23.95], [0.56, 4.0, 24.16], [3.51, 2.29, 23.9], [2.4, 4.78, 24.92], [2.43, 0.99, 24.88], [1.59, 6.12, 25.85], [4.59, 1.07, 25.92], [2.23, 3.61, 26.36], [4.53, 4.78, 26.59], [4.91, 6.18, 27.65], [2.65, 13.07, 6.94], [1.27, 14.18, 7.57], [4.54, 8.17, 7.96], [2.06, 11.69, 7.95], [3.81, 13.6, 8.39], [0.03, 10.8, 9.15], [0.02, 14.93, 9.13], [1.28, 9.54, 9.83], [3.04, 15.52, 10.28], [0.54, 12.0, 10.43], [3.83, 10.07, 10.6], [2.56, 12.9, 11.58], [2.55, 8.92, 11.41], [1.35, 14.14, 12.29], [4.64, 8.18, 12.55], [2.07, 11.68, 12.88], [3.9, 13.64, 13.02], [0.04, 10.93, 13.78], [5.05, 14.9, 13.83], [1.2, 9.66, 14.6], [3.02, 15.65, 14.73], [0.47, 12.18, 15.09], [3.74, 10.22, 15.22], [2.51, 12.93, 15.99], [2.58, 8.95, 16.04], [1.35, 14.19, 16.8], [4.62, 8.2, 16.94], [2.07, 11.68, 17.29], [3.9, 13.64, 17.43], [0.04, 10.93, 18.19], [5.05, 14.9, 18.24], [1.2, 9.66, 19.01], [3.02, 15.65, 19.14], [0.47, 12.18, 19.5], [3.74, 10.22, 19.63], [2.51, 12.93, 20.4], [2.58, 8.95, 20.45], [1.35, 14.19, 21.21], [4.74, 8.28, 21.59], [2.03, 11.69, 21.71], [3.91, 13.56, 21.95], [0.2, 10.96, 23.0], [5.06, 14.84, 22.71], [1.57, 9.77, 23.64], [3.03, 15.62, 23.72], [0.75, 12.18, 24.34], [4.14, 10.01, 24.57], [2.05, 12.76, 25.92], [2.68, 8.96, 25.14], [1.38, 14.4, 25.83], [4.54, 7.7, 26.69], [0.79, 12.22, 27.18], [4.15, 14.69, 27.17], [4.77, 0.45, 27.6], [3.54, 13.94, 46.82], [4.04, 0.63, 46.7], [1.95, 2.98, 46.2], [1.2, 1.32, 46.12], [1.37, 14.57, 44.77], [4.32, 3.14, 44.57], [1.72, 0.47, 44.52], [3.51, 0.87, 44.28], [0.96, 0.9, 42.9], [1.69, 3.17, 42.56], [4.27, 0.46, 42.62], [3.91, 14.56, 42.29], [3.89, 1.31, 40.97], [1.65, 0.53, 40.67], [4.28, 3.11, 40.67], [0.97, 14.13, 40.36], [3.51, 14.13, 39.03], [4.19, 0.53, 38.72], [1.73, 3.11, 38.72], [1.34, 1.31, 38.41], [1.35, 14.56, 37.09], [4.19, 3.18, 36.79], [1.73, 0.46, 36.79], [3.51, 0.88, 36.48], [0.97, 0.88, 35.15], [1.65, 3.18, 34.84], [4.28, 0.46, 34.84], [3.89, 14.56, 34.53], [3.88, 1.3, 33.21], [1.62, 0.56, 32.89], [4.24, 3.11, 32.87], [1.04, 14.11, 32.63], [3.6, 14.17, 31.22], [4.16, 0.65, 30.87], [1.69, 3.14, 30.92], [1.39, 1.31, 30.64], [1.35, 14.59, 29.37], [3.54, 3.45, 28.37], [1.75, 0.43, 29.06], [3.4, 1.1, 28.58], [3.54, 8.64, 46.82], [4.04, 11.23, 46.7], [1.95, 13.59, 46.2], [1.2, 11.92, 46.12], [1.37, 9.27, 44.77], [4.32, 13.75, 44.57], [1.72, 11.08, 44.52], [3.51, 11.48, 44.28], [0.96, 11.5, 42.9], [1.69, 13.77, 42.56], [4.27, 11.07, 42.62], [3.91, 9.26, 42.29], [3.89, 11.91, 40.97], [1.65, 11.14, 40.67], [4.28, 13.72, 40.67], [0.97, 8.83, 40.36], [3.51, 8.83, 39.03], [4.19, 11.13, 38.72], [1.73, 13.72, 38.72], [1.34, 11.91, 38.41], [1.35, 9.26, 37.09], [4.19, 13.79, 36.79], [1.73, 11.07, 36.79], [3.51, 11.48, 36.48], [0.97, 11.48, 35.15], [1.65, 13.79, 34.84], [4.28, 11.07, 34.84], [3.89, 9.26, 34.53], [3.92, 11.92, 33.21], [1.67, 11.25, 32.93], [4.32, 13.74, 32.87], [0.91, 8.95, 32.6], [3.47, 8.74, 31.25], [4.4, 10.87, 31.08], [1.82, 13.81, 30.97], [1.26, 12.04, 30.66], [1.12, 9.3, 29.47], [4.56, 13.26, 28.87], [1.92, 10.93, 29.4], [3.56, 11.12, 28.85], [3.54, 3.34, 46.82], [4.04, 5.93, 46.7], [1.95, 8.29, 46.2], [1.2, 6.62, 46.12], [1.37, 3.97, 44.77], [4.32, 8.44, 44.57], [1.72, 5.77, 44.52], [3.51, 6.18, 44.28], [0.96, 6.2, 42.9], [1.69, 8.47, 42.56], [4.27, 5.76, 42.62], [3.91, 3.96, 42.29], [3.89, 6.61, 40.97], [1.65, 5.83, 40.67], [4.28, 8.42, 40.67], [0.97, 3.53, 40.36], [3.51, 3.53, 39.03], [4.19, 5.83, 38.72], [1.73, 8.41, 38.72], [1.34, 6.61, 38.41], [1.35, 3.96, 37.09], [4.19, 8.49, 36.79], [1.73, 5.76, 36.79], [3.51, 6.18, 36.48], [0.97, 6.18, 35.15], [1.65, 8.48, 34.84], [4.28, 5.76, 34.84], [3.89, 3.96, 34.53], [3.89, 6.61, 33.23], [1.7, 5.72, 32.93], [4.26, 8.4, 32.91], [0.94, 3.48, 32.59], [3.47, 3.56, 31.24], [4.21, 5.84, 30.97], [1.68, 8.39, 31.01], [1.38, 6.58, 30.77], [1.27, 4.0, 29.31], [3.98, 8.83, 28.73], [1.73, 5.77, 29.17], [3.48, 6.17, 28.75]], "relaxed_positions_A": [[2.65, 5.12, 6.94], [1.27, 6.23, 7.57], [4.54, 0.21, 7.96], [2.06, 3.74, 7.95], [3.81, 5.65, 8.39], [0.03, 2.85, 9.15], [0.02, 6.98, 9.13], [1.28, 1.58, 9.83], [3.04, 7.57, 10.28], [0.54, 4.05, 10.43], [3.83, 2.12, 10.6], [2.56, 4.95, 11.58], [2.55, 0.97, 11.41], [1.35, 6.19, 12.29], [4.64, 0.23, 12.55], [2.07, 3.72, 12.88], [3.9, 5.69, 13.02], [0.04, 2.98, 13.78], [5.05, 6.95, 13.83], [1.2, 1.71, 14.6], [3.02, 7.7, 14.73], [0.47, 4.23, 15.09], [3.74, 2.27, 15.22], [2.51, 4.98, 15.99], [2.58, 1.0, 16.04], [1.35, 6.24, 16.8], [4.62, 0.25, 16.94], [2.07, 3.72, 17.29], [3.9, 5.69, 17.43], [0.04, 2.98, 18.19], [5.05, 6.95, 18.24], [1.2, 1.71, 19.01], [3.02, 7.7, 19.14], [0.47, 4.23, 19.5], [3.74, 2.27, 19.63], [2.51, 4.98, 20.4], [2.58, 1.0, 20.45], [1.35, 6.24, 21.21], [4.55, 0.17, 21.35], [2.11, 3.75, 21.68], [3.91, 5.76, 21.87], [5.05, 2.96, 22.62], [0.02, 6.93, 22.68], [0.97, 1.54, 23.27], [3.08, 7.68, 23.73], [0.59, 4.01, 24.05], [3.48, 2.3, 23.79], [2.49, 4.73, 24.82], [2.5, 0.99, 24.81], [1.67, 6.09, 25.72], [4.51, 0.96, 25.67], [2.28, 3.56, 26.23], [4.53, 4.78, 26.41], [4.88, 6.19, 27.47], [2.65, 13.07, 6.94], [1.27, 14.18, 7.57], [4.54, 8.17, 7.96], [2.06, 11.69, 7.95], [3.81, 13.6, 8.39], [0.03, 10.8, 9.15], [0.02, 14.93, 9.13], [1.28, 9.54, 9.83], [3.04, 15.52, 10.28], [0.54, 12.0, 10.43], [3.83, 10.07, 10.6], [2.56, 12.9, 11.58], [2.55, 8.92, 11.41], [1.35, 14.14, 12.29], [4.64, 8.18, 12.55], [2.07, 11.68, 12.88], [3.9, 13.64, 13.02], [0.04, 10.93, 13.78], [5.05, 14.9, 13.83], [1.2, 9.66, 14.6], [3.02, 15.65, 14.73], [0.47, 12.18, 15.09], [3.74, 10.22, 15.22], [2.51, 12.93, 15.99], [2.58, 8.95, 16.04], [1.35, 14.19, 16.8], [4.62, 8.2, 16.94], [2.07, 11.68, 17.29], [3.9, 13.64, 17.43], [0.04, 10.93, 18.19], [5.05, 14.9, 18.24], [1.2, 9.66, 19.01], [3.02, 15.65, 19.14], [0.47, 12.18, 19.5], [3.74, 10.22, 19.63], [2.51, 12.93, 20.4], [2.58, 8.95, 20.45], [1.35, 14.19, 21.21], [4.68, 8.25, 21.47], [2.01, 11.68, 21.71], [3.88, 13.55, 21.91], [0.19, 10.97, 22.87], [4.99, 14.88, 22.7], [1.52, 9.76, 23.51], [3.06, 15.63, 23.58], [0.67, 12.16, 24.22], [4.09, 9.98, 24.43], [2.05, 12.7, 25.81], [2.65, 8.92, 24.98], [1.46, 14.37, 25.68], [4.53, 7.69, 26.47], [0.77, 12.22, 27.04], [4.14, 14.67, 27.0], [4.76, 0.43, 27.42], [3.5, 13.96, 46.64], [4.0, 0.65, 46.52], [1.9, 3.0, 46.02], [1.16, 1.34, 45.93], [1.33, 14.59, 44.59], [4.28, 3.16, 44.38], [1.68, 0.49, 44.34], [3.47, 0.89, 44.1], [0.92, 0.92, 42.71], [1.65, 3.19, 42.38], [4.23, 0.48, 42.43], [3.87, 14.58, 42.11], [3.85, 1.33, 40.79], [1.61, 0.55, 40.48], [4.24, 3.13, 40.48], [0.93, 14.15, 40.17], [3.47, 14.15, 38.84], [4.15, 0.55, 38.53], [1.69, 3.13, 38.54], [1.3, 1.33, 38.23], [1.3, 14.58, 36.91], [4.15, 3.2, 36.6], [1.69, 0.48, 36.6], [3.47, 0.9, 36.29], [0.93, 0.9, 34.97], [1.6, 3.2, 34.66], [4.24, 0.48, 34.66], [3.85, 14.58, 34.35], [3.85, 1.32, 33.01], [1.59, 0.58, 32.72], [4.21, 3.14, 32.68], [0.99, 14.14, 32.44], [3.56, 14.18, 31.03], [4.15, 0.64, 30.7], [1.65, 3.16, 30.74], [1.38, 1.32, 30.46], [1.3, 14.62, 29.18], [3.63, 3.48, 28.36], [1.74, 0.44, 28.89], [3.4, 1.09, 28.4], [3.5, 8.66, 46.64], [4.0, 11.25, 46.52], [1.9, 13.61, 46.02], [1.16, 11.94, 45.93], [1.33, 9.29, 44.59], [4.28, 13.76, 44.38], [1.68, 11.09, 44.34], [3.47, 11.5, 44.1], [0.92, 11.52, 42.71], [1.65, 13.79, 42.38], [4.23, 11.08, 42.43], [3.87, 9.28, 42.11], [3.85, 11.93, 40.79], [1.61, 11.15, 40.48], [4.24, 13.74, 40.48], [0.93, 8.85, 40.17], [3.47, 8.85, 38.84], [4.15, 11.15, 38.53], [1.69, 13.73, 38.54], [1.3, 11.93, 38.23], [1.3, 9.28, 36.91], [4.15, 13.81, 36.6], [1.69, 11.08, 36.6], [3.47, 11.5, 36.29], [0.93, 11.5, 34.97], [1.6, 13.8, 34.66], [4.24, 11.08, 34.66], [3.85, 9.28, 34.35], [3.89, 11.93, 33.02], [1.62, 11.29, 32.75], [4.27, 13.75, 32.69], [0.87, 8.97, 32.41], [3.45, 8.71, 31.04], [4.37, 10.86, 30.89], [1.78, 13.83, 30.78], [1.2, 12.06, 30.46], [1.08, 9.31, 29.28], [4.5, 13.28, 28.73], [1.88, 10.95, 29.21], [3.52, 11.13, 28.67], [3.5, 3.36, 46.64], [4.0, 5.95, 46.52], [1.9, 8.3, 46.02], [1.16, 6.64, 45.93], [1.33, 3.99, 44.59], [4.28, 8.46, 44.38], [1.68, 5.79, 44.34], [3.47, 6.19, 44.1], [0.92, 6.22, 42.71], [1.65, 8.49, 42.38], [4.23, 5.78, 42.43], [3.87, 3.98, 42.11], [3.85, 6.63, 40.79], [1.61, 5.85, 40.48], [4.24, 8.43, 40.48], [0.93, 3.55, 40.17], [3.47, 3.55, 38.84], [4.15, 5.85, 38.53], [1.69, 8.43, 38.54], [1.3, 6.63, 38.23], [1.3, 3.98, 36.91], [4.15, 8.5, 36.6], [1.69, 5.78, 36.6], [3.47, 6.2, 36.29], [0.93, 6.2, 34.97], [1.6, 8.5, 34.66], [4.24, 5.78, 34.66], [3.85, 3.98, 34.35], [3.85, 6.63, 33.05], [1.65, 5.74, 32.76], [4.22, 8.42, 32.73], [0.91, 3.5, 32.41], [3.44, 3.6, 31.03], [4.13, 5.93, 30.8], [1.65, 8.4, 30.82], [1.34, 6.59, 30.58], [1.21, 3.99, 29.13], [3.94, 8.85, 28.54], [1.68, 5.77, 28.98], [3.43, 6.16, 28.55]], "largest_force_eV_per_A": 0.074}, "notes_on_the_results": {"warnings": ["The joined cell has rearranged, moving an atom of F in GeF₂ by 1.7 Å, and another search could end elsewhere.", "The crystals have begun to react or mix, and the values include that. These atoms have lost at least half of their shortest bonds to their own crystal, and are bonded to the other: 2 F of GeF₂ (from Ge to Ca)."]}, "run_times": ["structure search with the learned potential PET-MAD and D3 (228 atoms): 737 s on 16 vCPUs (AMD EPYC).", "r²SCAN+rVV10 potentials and edges of a bulk crystal in our DFT code, 2 runs (8 to 12 atoms): 5 to 6 s each on 16 vCPUs (AMD EPYC).", "HSE06 band edges of a bulk crystal in our DFT code, 2 runs (8 to 12 atoms): 9 to 11 s each on 16 vCPUs (AMD EPYC, Intel Xeon).", "r²SCAN+rVV10 relaxation of a slab in our DFT code, 4 runs (108 to 228 atoms): 113 to 3,936 s each on 16 vCPUs (AMD EPYC, Intel Xeon).", "r²SCAN+rVV10 single point of a slab in our DFT code, 3 runs (108 to 228 atoms): 56 to 490 s each on 16 vCPUs (AMD EPYC, Intel Xeon)."]}